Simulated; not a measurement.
{"material": "amorphous Si₄₉Sr₂₆Mg₂₅ oxide", "family": "silicate, aluminate and oxynitride glasses", "design": {"Al": 0, "Mg": 25, "Sr": 26, "La": 0, "Y": 0, "Sc": 0, "Ta": 0, "Ti": 0, "nitrogen": 0}, "nominal_atomic_percent": {"Si": 19.68, "Sr": 10.44, "Mg": 10.04, "O": 59.84}, "method": "One small cell of this glass, which a learned potential quenched from the melt. r²SCAN in the DFT code relaxed the atoms without spin, in a cell whose volume the potential had set, and HSE06 was run on the result. A gap lies between a cell's highest filled and lowest empty levels at Γ, so tail and defect states count. The formation energy is from the elements' crystals and O₂ and N₂ molecules, with no correction. The quench is many orders of magnitude faster than any real melt's, and the glass has no hydrogen or pores, so a deposited film may be denser or lighter. This composition may crystallise or unmix when it is really melted.", "check_against_measurements": "None of these values has been checked against measurements.", "atoms_in_the_cell": {"Mg": 8, "O": 49, "Si": 16, "Sr": 9}, "shows_crystalline_order": false, "formation_energy_ev_per_atom": -3.065, "r2scan_gap_ev": 4.366, "hse06_gap_ev": 5.44, "relaxation": {"converged": true, "steps": 6, "energy_change_ev": -0.093, "largest_force_left_ev_per_angstrom": 0.062}, "structure_from_the_learned_potential": {"cubic_cell_side_angstrom": 10.499, "positions_angstrom": {"Mg": [[3.92, 9.528, 1.653], [3.072, 4.773, 5.628], [6.183, 7.202, 2.006], [6.444, 4.474, 6.385], [8.235, 4.785, 3.937], [7.659, 9.83, 8.174], [0.517, 5.862, 2.197], [9.624, 2.45, 4.405]], "O": [[4.338, 8.21, 0.229], [9.401, 1.797, 0.826], [1.534, 5.75, 9.605], [5.4, 0.089, 2.605], [2.079, 0.533, 6.105], [8.593, 3.205, 2.8], [0.25, 4.046, 1.526], [8.877, 0.491, 9.091], [6.919, 10.369, 6.496], [8.342, 4.13, 0.234], [7.223, 6.357, 5.998], [5.841, 1.777, 9.26], [1.827, 9.021, 7.721], [9.521, 5.87, 7.297], [5.623, 1.406, 4.862], [1.832, 9.467, 1.683], [8.271, 1.085, 4.62], [0.877, 1.816, 4.047], [5.384, 7.358, 8.389], [3.922, 5.047, 3.737], [3.956, 0.5, 0.21], [5.945, 9.705, 9.306], [3.664, 8.972, 5.929], [0.22, 7.435, 0.988], [9.798, 9.84, 0.83], [1.872, 6.632, 3.466], [1.335, 5.441, 6.169], [5.953, 5.245, 2.071], [7.449, 8.229, 3.312], [10.076, 8.825, 3.185], [4.379, 7.56, 2.882], [2.879, 3.436, 10.378], [9.601, 4.223, 5.235], [6.397, 4.322, 4.461], [2.772, 2.916, 5.71], [3.275, 1.199, 3.692], [8.328, 8.024, 7.895], [9.225, 6.269, 3.122], [6.476, 4.846, 8.449], [0.937, 0.93, 9.871], [6.88, 7.58, 0.188], [5.057, 2.818, 2.666], [3.839, 0.324, 8.069], [0.005, 3.445, 7.589], [9.274, 7.769, 5.358], [4.181, 5.434, 9.555], [7.197, 2.629, 6.528], [2.965, 5.685, 1.351], [4.543, 5.329, 6.803]], "Si": [[3.308, 6.344, 2.824], [5.372, 4.352, 3.26], [5.649, 8.152, 9.818], [9.937, 0.616, 10.268], [2.745, 5.027, 10.32], [5.127, 5.736, 8.254], [4.886, 1.344, 3.453], [0.338, 8.879, 1.704], [4.868, 0.523, 9.396], [8.514, 7.02, 6.669], [2.213, 1.658, 4.907], [8.941, 7.733, 3.724], [10.454, 4.678, 6.553], [9.281, 3.395, 1.338], [7.052, 1.263, 5.686], [2.943, 9.919, 6.992]], "Sr": [[1.354, 7.821, 5.552], [5.818, 8.417, 5.356], [8.995, 6.414, 9.854], [1.928, 1.834, 1.47], [5.642, 3.67, 0.156], [8.276, 2.844, 8.589], [2.036, 2.353, 8.223], [2.09, 8.097, 9.828], [7.905, 0.18, 2.457]]}}, "structure_relaxed_by_dft": {"cubic_cell_side_angstrom": 10.499, "positions_angstrom": {"Mg": [[3.906, 9.514, 1.663], [3.075, 4.777, 5.626], [6.161, 7.187, 1.988], [6.418, 4.432, 6.389], [8.206, 4.82, 4.021], [7.681, 9.814, 8.179], [0.504, 5.858, 2.23], [9.614, 2.461, 4.385]], "O": [[4.387, 8.186, 0.252], [9.362, 1.815, 0.853], [1.522, 5.762, 9.592], [5.405, 0.108, 2.576], [2.053, 0.539, 6.11], [8.573, 3.265, 2.811], [0.241, 4.054, 1.516], [8.874, 0.478, 9.125], [6.94, 10.374, 6.514], [8.344, 4.15, 0.228], [7.286, 6.27, 5.914], [5.804, 1.778, 9.253], [1.839, 9.001, 7.699], [9.551, 5.887, 7.298], [5.617, 1.389, 4.877], [1.838, 9.447, 1.715], [8.256, 1.075, 4.582], [0.891, 1.849, 4.035], [5.4, 7.372, 8.385], [3.911, 5.068, 3.738], [3.917, 0.437, 0.182], [5.989, 9.7, 9.332], [3.654, 8.99, 5.871], [0.222, 7.431, 0.992], [9.831, 9.855, 0.839], [1.867, 6.649, 3.467], [1.348, 5.446, 6.163], [5.924, 5.236, 2.065], [7.427, 8.228, 3.323], [10.056, 8.823, 3.178], [4.371, 7.577, 2.869], [2.895, 3.455, 10.399], [9.602, 4.217, 5.258], [6.355, 4.275, 4.466], [2.81, 2.913, 5.701], [3.274, 1.134, 3.708], [8.259, 7.991, 7.861], [9.213, 6.274, 3.15], [6.473, 4.859, 8.436], [0.923, 1.015, 9.91], [6.921, 7.553, 0.181], [5.006, 2.813, 2.681], [3.87, 0.273, 8.038], [0.034, 3.46, 7.605], [9.262, 7.796, 5.361], [4.168, 5.453, 9.54], [7.24, 2.615, 6.517], [2.927, 5.727, 1.339], [4.544, 5.351, 6.802]], "Si": [[3.3, 6.363, 2.808], [5.346, 4.341, 3.261], [5.685, 8.145, 9.822], [9.936, 0.649, 10.301], [2.732, 5.05, 10.314], [5.128, 5.755, 8.254], [4.876, 1.332, 3.47], [0.343, 8.87, 1.712], [4.866, 0.497, 9.384], [8.524, 6.988, 6.643], [2.22, 1.657, 4.908], [8.922, 7.742, 3.731], [10.475, 4.676, 6.556], [9.261, 3.423, 1.353], [7.06, 1.252, 5.674], [2.94, 9.911, 6.964]], "Sr": [[1.339, 7.848, 5.542], [5.827, 8.39, 5.426], [9.048, 6.379, 9.829], [1.947, 1.872, 1.486], [5.651, 3.688, 0.138], [8.295, 2.817, 8.584], [2.07, 2.359, 8.229], [2.13, 8.114, 9.824], [7.891, 0.167, 2.428]]}}, "run_times": ["a learned potential's quench at 7 K/ps in LAMMPS, 4 melts to a run, 4 runs (401 to 403 atoms): 3,832 to 3,905 s each on 4 vCPUs (AMD EPYC).", "a learned potential's quench of 6 small cells in LAMMPS (80 atoms): 208 s on 4 vCPUs (AMD EPYC).", "r²SCAN relaxation, 6 runs (77 to 82 atoms): 28 to 136 s each on 16 vCPUs (AMD EPYC, Intel Xeon).", "r²SCAN single point, 6 runs (77 to 82 atoms): 6 to 15 s each on 16 vCPUs (AMD EPYC, Intel Xeon).", "HSE06 single point, 6 runs (77 to 82 atoms): 13 to 55 s each on 16 vCPUs (AMD EPYC, Intel Xeon)."]}